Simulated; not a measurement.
{"formula": "Ni2Zn3Sn2", "space_group": "P6_3/mmc", "property": "Bader charges", "method": {"name": "r²SCAN, with Bader's analysis of the density", "program": "our DFT code", "known_error": "In our tests on over 100 crystals, our DFT code's and VASP's mean charges of an element differed by 0.01 e in the median, and by about 0.3 e at most, in perchlorates, where our DFT code's match a calculation with all the electrons."}, "notes": ["Sites are numbered by element in the order of the structure's list, and are given only where an element's atoms differ by 0.05 e or more.", "A Bader charge is not an oxidation state: in a salt it's usually smaller, and in an alloy it also counts how the atoms share the space.", "Our own script averages the atoms' charges, and gives any maximum of the density on a bond between two like atoms of a non-metal or metalloid to those atoms.", "Electrons between the atoms, as in an electride, count as an atom's unless the density has a maximum there.", "The values leave out spin–orbit coupling."], "structure": {"cell": {"a": 4.161, "c": 14.932}, "sites": [["Ni", "2a", 0, 0, 0], ["Ni", "2c", "1/3", "2/3", 0.25], ["Zn", "2d", "1/3", "2/3", 0.75], ["Zn", "4e", 0, 0, 0.1679], ["Sn", "4f", "1/3", "2/3", 0.0721]], "relaxed_in": "r²SCAN", "starting_structure": "a guess, made by putting other elements into another crystal's structure, and relaxing or resizing it with learned potentials"}, "values": {"mean_charges_e": {"Ni": -0.52, "Zn": 0.15, "Sn": 0.29}, "charges_of_unlike_sites_e": {"Ni1": -0.55, "Ni2": -0.49}, "mean_basin_volumes_Å3": {"Ni": 14.2, "Zn": 13.8, "Sn": 21.2}}, "ground_state": {"method": "r²SCAN", "program": "our DFT code", "energy_above_hull_meV_per_atom": 0, "magnetic_order": "none"}, "run_times": {"this_property": ["Our DFT code, r²SCAN single point with Bader charges (14 atoms, 576 k-points): 54 s on 4 vCPUs (AMD EPYC)."]}}